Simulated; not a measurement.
{"formula": "RbPu2SbS8", "space_group": "Cm", "property": "effective masses", "method": {"name": "r²SCAN+rVV10 without spin–orbit coupling or phonons, as the bare bands' conductivity masses, averaged over each edge's carriers at 300 K", "program": "The DFT code and BoltzTraP2 26.3.1", "known_error": "We have no test on magnets or on bands as narrow as its electrons', whose masses depend strongly on the functional, and whose real carriers often hop as small polarons."}, "notes": ["A carrier's mass is the harmonic mean over directions.", "The distance to the next band is the least at one k-point, among the states within 0.1 eV of the edge.", "A density-of-states mass is that of one band with both spins which would hold as many carriers.", "The moments are held in their order, which a real crystal may have lost at 300 K. Another order, even of nearly the same energy, can halve or double a heavy mass.", "Values are capped at 50 mₑ. A heavier mass is only rough, and the interpolation's noise can make it far too light.", "In reality an actinide's 5f bands are much changed by spin–orbit coupling and by correlation, which are left out, so the figures for any edge that is made of them are only a rough guide.", "Coordinates of k are in the reciprocal axes of the conventional cell.", "The remaining notes are on the crystal's structure and ground state.", "A partly filled 5f shell has several states in r²SCAN, and a calculation can end in one that is up to 0.1 eV per atom above the lowest, with another gap and another ranking of the magnetic orders.", "r²SCAN puts the filled 5f levels of plutonium too high and the empty ones too low, so the real gap may be much wider than r²SCAN's.", "r²SCAN+rVV10 can choose the wrong magnetic order, or give one to a crystal that really has none."], "caution": "Some of these results are doubtful; see the notes after them.", "structure": {"cell": {"a": 7.946, "b": 11.151, "c": 7.124, "beta": 106.4}, "sites": [["Rb", "2a", 0, 0, 0], ["Pu", "4b", 0.1292, 0.2489, 0.533], ["Sb", "2a", 0.4553, 0, 0.8377], ["S", "2a", 0.1584, 0, 0.6098], ["S", "2a", 0.6412, 0, 0.6177], ["S", "4b", 0.3096, 0.3519, 0.2931], ["S", "4b", 0.3224, 0.1679, 0.2836], ["S", "4b", 0.446, 0.2378, 0.8013]], "relaxed_in": "r²SCAN+rVV10", "starting_structure": "a guess, made by putting other elements into another crystal's structure, and relaxing or resizing it with learned potentials"}, "values": {"electron_mass_mₑ": 10, "electron_masses_by_direction_mₑ": {"at 2° from a": 4.1, "at 2° from the normal to the ab plane": 30, "along b": "over 50"}, "electron_density_of_states_mass_mₑ": 11, "effective_density_of_conduction_states_at_300_K_per_cm3": 8.8e+20, "conduction_bottom_at": "zone-boundary point k = (0, 1, 0.5)", "distance_to_the_next_conduction_band_of_its_spin_eV": 0.03, "distance_to_the_conduction_bottom_of_the_other_spin_eV": 1.24, "hole_mass_mₑ": 1.4, "hole_masses_by_direction_mₑ": {"at 4° from a": 0.77, "along b": 1.2, "at 4° from the normal to the ab plane": 16}, "hole_density_of_states_mass_mₑ": 1.5, "effective_density_of_valence_states_at_300_K_per_cm3": 4.6e+19, "valence_top_at": "Γ", "distance_to_the_next_valence_band_of_its_spin_eV": 0.16, "distance_to_the_valence_top_of_the_other_spin_eV": 0.42}, "ground_state": {"method": "r²SCAN+rVV10", "program": "dft", "energy_above_hull_meV_per_atom": 0, "magnetic_order": "ferromagnetic", "kind_of_order_is_decided_in_this_method": false}, "notes_on_the_results": {"notes": ["Electrons, whose edge lies at the zone-boundary point k = (0, 1, 0.5): 4.06 mₑ at 2° from a, 29.8 at 2° from the normal to the ab plane and 85 along b, with a harmonic mean of 10.3. Their density-of-states mass, that of one band with both spins which would hold as many carriers as all their valleys do, is 10.8 mₑ. At the edge's own wavevector, the next band of its spin lies 0.18 eV higher. Among the states within 0.1 eV of the edge, that vertical distance falls to about 0.03 eV. The other spin's edge lies about 1.24 eV higher.", "HSE06 puts the conduction bottom at Γ, so the electrons' masses may differ from these.", "The gap of these bands, 0.46 eV, is well under HSE06's, 1.42, so their edges may be other states than the real ones, or have other shapes.", "The remaining notes are on the crystal's structure and ground state.", "The ground state's moments on plutonium are the spins alone, without the orbital moments that spin–orbit coupling brings. The real moments on plutonium, and their order, may be quite different, or they may vanish.", "The magnetic order is undecided, since the lowest states are too close to rank with confidence."]}, "run_times": {"this_property": ["r²SCAN+rVV10 single point with band energies, 7 runs (12 atoms, 128 k-points, spin-polarised): from 1.8 min (bands at 320 k-points) to 4.5 min (bands at 258 k-points) on 16 vCPUs, summing to 21 min.", "BoltzTraP2, band interpolation and Boltzmann transport (12 atoms, 9 bands, 604 irreducible k-points): 30 s on 4 vCPUs (AMD EPYC).", "Together these used 5.6 vCPU-hours."]}}